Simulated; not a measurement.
{"formula": "La5IrSi2", "space_group": "Pnma", "property": "Bader charges", "method": {"name": "r²SCAN, with Bader's analysis of the density", "program": "our DFT code", "known_error": "In our tests on over 100 crystals, our DFT code's and VASP's mean charges of an element differed by 0.01 e in the median, and by about 0.3 e at most, in perchlorates, where our DFT code's match a calculation with all the electrons."}, "notes": ["Sites are numbered by element in the order of the structure's list, and are given only where an element's atoms differ by 0.05 e or more.", "A Bader charge is not an oxidation state: in a salt it's usually smaller, and in an alloy it also counts how the atoms share the space.", "Our own script averages the atoms' charges, and gives any maximum of the density on a bond between two like atoms of a non-metal or metalloid to those atoms.", "Electrons between the atoms, as in an electride, count as an atom's unless the density has a maximum there.", "The values leave out spin–orbit coupling."], "structure": {"cell": {"a": 12.67, "b": 8.975, "c": 8.155}, "sites": [["La", "4c", 0.0003, 0.25, 0.0409], ["La", "4c", 0.2152, 0.25, 0.3256], ["La", "4c", 0.293, 0.25, 0.8454], ["La", "8d", 0.0719, 0.0296, 0.6794], ["Ir", "4c", 0.4847, 0.25, 0.0667], ["Si", "8d", 0.1714, 0.5053, 0.0535]], "relaxed_in": "r²SCAN", "starting_structure": "a guess, made by putting other elements into another crystal's structure, and relaxing or resizing it with learned potentials"}, "values": {"mean_charges_e": {"La": 1.21, "Ir": -2.2, "Si": -1.93}, "charges_of_unlike_sites_e": {"La1": 1.16, "La2": 1.39, "La3": 1.3, "La4": 1.11}, "mean_basin_volumes_Å3": {"La": 25.4, "Ir": 33.9, "Si": 35.5}}, "ground_state": {"method": "r²SCAN", "program": "our DFT code", "energy_above_hull_meV_per_atom": 0, "magnetic_order": "none"}, "run_times": {"this_property": ["Our DFT code, r²SCAN single point with Bader charges (32 atoms, 96 k-points, spin-polarised): 4.8 min on 16 vCPUs (Intel Xeon)."]}}